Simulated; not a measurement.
{"material": "Cmcm HfTe₅(021) on F-43m CdTe(110)", "family": "metals on semiconductors and insulators", "design": {"substrate": "CdTe", "film": "HfTe5", "fit": 1}, "method": "One abrupt interface between two stoichiometric slabs in vacuum, at 0 K, with the film strained to the substrate. Indices are on the axes of each space group's standard setting. Each crystal was relaxed beforehand in r²SCAN+rVV10 in VASP. The learned potential PET-MAD ranked its faces and endings, and with D3 chose the arrangement, and but for magnetic metals and some other magnets set the film's thinning and inner displacements and each slab's far face, which DFT holds as they are. r²SCAN+rVV10 in our DFT code (PAW, 480 eV, dipole correction) relaxed up to 6 Å on each side of the interface, and the same atoms of each slab alone, for up to three pairs of endings. The values are those of the pair with the highest work of separation less the cost of its two cuts, which is the potential's less what the bare slabs gain in DFT. Band edges are those of the unstrained bulk crystals in HSE06, plus any spin–orbit shift from r²SCAN in VASP, lined up by the atoms' potentials in each slab's middle, and followed to the interface along any field there.", "check_against_measurements": {"summary": "The barriers were compared with published measurements on 249 pairs, whatever face was measured and with a pair's two barriers related by its measured gap, and were 0.45 eV off for electrons and 0.53 for holes (root mean square), with the largest misses on wide gaps. Their differences between two substrates under one metal beat predicting none, though for electrons only narrowly without the gaps of over 5 eV, but those between two metals on one substrate didn't: they were 0.44 eV off against 0.38, though 70% of those measured at 0.2 eV or more had the right sign. The works were compared with those of 62 pairs, mostly from liquid drops on ceramics or glass and then raised by 28% (the median by which the solid metals' calculated surface energies exceed their liquids' measured surface tensions), and were 0.76 J/m² too high on average, most of all on nitrides, SiC and diamond, and their differences were worse than predicting none (1.04 against 0.54 J/m²). The dipole is unchecked. Where two metals' barriers were calculated to differ by 0.65 eV or more, the measured difference was typically a third of that, so a ranking of metals is the calculation's, and may not hold in real contacts. The 25 electron barriers that were calculated at 0.6 eV or less, with 1.5 eV or more for holes, were 0.5 eV too low on average. About a fifth of the library was added after this comparison: most of its magnets, ordered alloys and semimetals, every crystal of over 24 atoms, and those with Pr, Nd or a noble gas. Eleven electron barriers with those metals, seven of them Cr's, were then 0.77 eV off, or 0.43 without Cr on BN, which was 2.2 eV too low. Three more were stopped unfinished.", "properties": {"electron barrier": {"bar": "missed, with an error in a change of substrate of 0.63 eV, against a bar of 0.40 and 1.31 for predicting no change", "least_change_taken_as_resolved": "0.65 eV"}, "hole barrier": {"bar": "missed, with an error in a change of substrate of 0.80 eV, against a bar of 0.40 and 1.71 for predicting no change", "least_change_taken_as_resolved": "0.8 eV"}}, "failed": {"a barrier's change between two metals on one substrate": "an error of 0.44 eV, against a bar of 0.40 and 0.38 for predicting no change", "work of separation": "an error in a change of 1.04 J/m², against a bar of 0.45 and 0.54 for predicting no change"}}, "known_limit": "Against measurements of liquid metals on crystals with a gap, this method's works of separation did worse than predicting no change. They are those of ideal, clean faces, and can be many times the measured ones, above all on diamond, SiC and nitrides. Our DFT code often warns that a k-mesh, which is shifted off Γ, lacks the crystal's symmetry. For 107 bulk crystals with that warning, the HSE06 gaps were within 0.1 eV of VASP's. Its effect on the slabs is untested.", "warnings": ["Nothing tests how far the two crystals would react in time, or whether this interface could be grown. Other faces, endings or oxygen contents can give very different values."], "caution": "Some of these results are doubtful; see the notes after them.", "substrate": {"formula": "CdTe", "space_group": "F-43m", "lattice_lengths_A": [6.527, 6.527, 6.527], "face": "(110)", "cells_in_the_ending": 1, "outer_planes_before_relaxing": "CdTe, CdTe at 2.3 Å", "on_the_relaxed_bare_face": "each element's outermost atom lies at a depth of 0.0 Å for Te and 0.8 Å for Cd", "hse06_gap_eV": 1.29, "r2scan_rvv10_gap_without_spin_orbit_coupling_eV": 1.17, "spin_orbit_coupling_included": true, "bare_ionisation_energy_eV": 5.45, "bare_electron_affinity_eV": 4.16}, "film": {"formula": "HfTe5", "space_group": "Cmcm", "lattice_lengths_A": [3.994, 14.745, 13.71], "face": "(021)", "cells_in_the_ending": 1, "outer_planes_before_relaxing": "Te₂, Te at 0.6 Å, Te at 2.0 Å, HfTe at 2.5 Å", "on_the_relaxed_bare_face": "each element's outermost atom lies at a depth of 0.0 Å for Te and 2.5 Å for Hf", "note": "The lattice lengths are the unstrained crystal's, and the bare levels the strained film's.", "bare_work_function_eV": 4.66}, "fit": "2 cells of HfTe₅(021) on 4 of CdTe(110), with [100] along [1-1-2], in 120.5 Å² and 128 atoms; the film is strained by +1.1% and −4.2% in the plane and +2.5% along its normal", "values": {"electron_barrier_eV": 0.81, "hole_barrier_eV": 0.48, "work_of_separation_J_per_m2": 0.16, "shortest_distance_across_A": 3.02, "interface_dipole_eV": -0.31}, "standard_errors": {"electron_barrier_eV": 0.19, "hole_barrier_eV": 0.19, "interface_dipole_eV": 0.19}, "definitions": {"electron_barrier_eV": "The substrate's conduction edge less the Fermi level.", "hole_barrier_eV": "The Fermi level less the substrate's valence edge.", "work_of_separation_J_per_m2": "The energy to part the interface into two relaxed slabs, with the film still strained.", "shortest_distance_across_A": "The shortest distance between an atom of the substrate and one of the film.", "interface_dipole_eV": "How far joining raises the film's levels against the substrate's, from where a common vacuum level puts them.", "standard_errors": "Rough allowances for tied endings, a field in a slab, charge in r²SCAN's bands or a semimetal's gap on the k-mesh. They aren't statistical, and leave out the method's own error."}, "search": ["the learned potential PET-MAD, with D3's dispersion, relaxed 32 placings of 2 pairs of endings, and has a work of separation of 0.18 J/m² for this one", "CdTe ends, before relaxing and in one cell of its face, in CdTe, CdTe at 2.3 Å", "HfTe₅ ends, before relaxing and in one cell of its face, in Te₂, Te at 0.6 Å, Te at 2.0 Å, HfTe at 2.5 Å"], "other_endings": ["in the same DFT with HfTe₅ ending in Te, Te at 1.4 Å, HfTe at 1.9 Å, Te₂ at 2.7 Å, which ranks 0.02 J/m² behind: electron barrier 0.73 eV, hole barrier 0.56 eV, dipole −0.21 eV and work of separation 0.14 J/m², with a bare work function of 4.68 eV for HfTe₅ and Te–Cd nearest across (its joined cell's furthest atom, of Te, moved 1.39 Å; less sure, for a rearranged joined cell)"], "bonding": "shortest distance across 3.02 Å (Te–Cd, the film's atom first); contacts within 1.17 times their covalent radii and 0.7 Å of both atoms' shortest: Te–Cd 0.8 per nm² at 3.02 Å", "structure": {"cell_A": [[4.615, 6.527, 0.0], [-13.846, 6.527, 0.0], [0.0, 0.0, 50.4]], "symbols": "Cd Te Cd Te Cd Te Cd Te Cd Te Cd Te Cd Te Cd Te Cd Te Cd Te Cd Te Cd Te Cd Te Cd Te Cd Te Cd Te Cd Te Cd Te Cd Te Cd Te Cd Te Cd Te Cd Te Cd Te Cd Te Cd Te Cd Te Cd Te Cd Te Cd Te Cd Te Cd Te Cd Te Cd Te Cd Te Cd Te Cd Te Cd Te Cd Te Cd Te Te Te Te Hf Te Te Hf Te Te Te Te Te Te Te Te Hf Te Te Hf Te Te Te Te Te Te Te Te Hf Te Te Hf Te Te Te Te Te Te Te Te Hf Te Te Hf Te Te Te Te Te", "substrate_atoms": 80, "positions_from_the_learned_potential_A": [[-6.93, 10.26, 7.91], [-9.23, 11.57, 7.11], [-9.23, 6.46, 9.53], [-6.93, 8.11, 9.65], [-6.92, 9.79, 11.92], [-9.23, 11.42, 11.92], [-9.23, 13.05, 14.22], [-6.92, 8.16, 14.22], [-6.92, 9.79, 16.53], [-9.23, 11.42, 16.53], [-9.23, 6.53, 18.84], [-6.92, 8.16, 18.84], [-6.92, 9.79, 21.15], [-9.23, 11.42, 21.15], [-9.23, 6.53, 23.45], [-6.92, 8.16, 23.45], [-6.91, 9.7, 25.89], [-9.22, 11.34, 25.7], [-9.1, 6.9, 27.37], [-6.94, 8.31, 28.35], [-6.93, 3.73, 7.91], [-9.23, 5.04, 7.11], [-4.62, 6.46, 9.53], [-2.31, 8.11, 9.65], [-2.31, 9.79, 11.92], [-9.23, 4.9, 11.92], [-9.23, 6.53, 14.22], [-2.31, 8.16, 14.22], [-6.92, 3.26, 16.53], [-9.23, 4.9, 16.53], [-4.62, 6.53, 18.84], [-2.31, 8.16, 18.84], [-2.31, 9.79, 21.15], [-9.23, 4.9, 21.15], [-4.62, 6.53, 23.45], [-2.31, 8.16, 23.45], [-2.22, 9.64, 25.9], [-9.18, 4.75, 25.66], [-4.59, 7.06, 27.58], [-2.3, 8.37, 28.38], [2.3, 3.73, 7.91], [-0.0, 5.04, 7.11], [-9.23, 12.99, 9.53], [-11.54, 8.11, 9.65], [2.31, 3.26, 11.92], [-0.0, 4.9, 11.92], [0.0, 6.53, 14.22], [-11.54, 8.16, 14.22], [2.31, 3.26, 16.53], [0.0, 4.9, 16.53], [0.0, 0.0, 18.84], [-11.54, 8.16, 18.84], [-11.54, 9.79, 21.15], [-0.0, 4.9, 21.15], [0.0, 0.0, 23.45], [-11.54, 8.16, 23.45], [2.25, 3.27, 25.77], [-0.01, 4.95, 25.79], [-0.05, 0.43, 27.44], [-11.47, 8.17, 28.02], [-2.31, 3.73, 7.91], [-4.62, 5.04, 7.11], [-0.0, 6.46, 9.53], [-2.31, 1.58, 9.65], [-2.31, 3.26, 11.92], [-4.62, 4.9, 11.92], [-4.62, 6.53, 14.22], [-2.31, 1.63, 14.22], [-2.31, 3.26, 16.53], [-4.62, 4.9, 16.53], [0.0, 6.53, 18.84], [-2.31, 1.63, 18.84], [-2.31, 3.26, 21.15], [-4.62, 4.9, 21.15], [0.0, 6.53, 23.45], [-2.31, 1.63, 23.45], [-2.32, 3.34, 25.7], [-4.65, 4.93, 25.77], [-0.07, 6.68, 28.03], [-2.37, 1.8, 28.0], [-6.58, 11.34, 43.29], [1.44, 6.4, 41.92], [-9.41, 10.88, 41.63], [-7.04, 9.24, 41.35], [-0.51, 7.77, 40.55], [-4.22, 9.69, 40.56], [0.0, 4.96, 39.76], [-13.67, 6.54, 39.75], [-6.21, 11.1, 39.24], [2.02, 5.98, 37.86], [-1.77, 8.59, 37.33], [-1.17, 5.79, 37.18], [-5.03, 8.31, 36.67], [-12.83, 6.42, 35.48], [-5.36, 10.93, 34.9], [-2.96, 9.29, 34.73], [1.29, 4.58, 34.21], [-2.47, 6.48, 33.97], [-9.77, 11.64, 33.42], [-7.35, 9.94, 33.04], [-4.41, 7.86, 32.58], [-12.55, 6.21, 31.29], [-0.06, 5.59, 30.81], [2.83, 5.87, 30.88], [-8.88, 8.07, 43.29], [-0.87, 3.14, 41.92], [-11.72, 7.62, 41.63], [-9.35, 5.98, 41.35], [-2.82, 4.51, 40.55], [-6.53, 6.43, 40.56], [-2.3, 1.7, 39.76], [-11.37, 9.81, 39.75], [-8.51, 7.84, 39.24], [-0.28, 2.72, 37.86], [-4.08, 5.33, 37.33], [-3.48, 2.53, 37.18], [-7.34, 5.04, 36.67], [-10.58, 9.66, 35.46], [-7.7, 7.71, 34.88], [-5.28, 6.05, 34.74], [-1.1, 1.38, 34.06], [-4.78, 3.24, 33.98], [-12.15, 8.33, 33.34], [-9.68, 6.66, 33.02], [-6.73, 4.61, 32.6], [-10.21, 9.52, 31.33], [-2.37, 2.31, 31.53], [0.33, 2.71, 30.83]], "relaxed_positions_A": [[-6.93, 10.26, 7.91], [-9.23, 11.57, 7.11], [-9.23, 6.46, 9.53], [-6.93, 8.11, 9.65], [-6.92, 9.79, 11.92], [-9.23, 11.42, 11.92], [-9.23, 13.05, 14.22], [-6.92, 8.16, 14.22], [-6.92, 9.79, 16.53], [-9.23, 11.42, 16.53], [-9.23, 6.53, 18.84], [-6.92, 8.16, 18.84], [-6.92, 9.79, 21.15], [-9.23, 11.42, 21.15], [-9.23, 6.53, 23.45], [-6.92, 8.16, 23.45], [-6.91, 9.68, 25.88], [-9.22, 11.33, 25.69], [-9.11, 6.9, 27.39], [-6.94, 8.31, 28.35], [-6.93, 3.73, 7.91], [-9.23, 5.04, 7.11], [-4.62, 6.46, 9.53], [-2.31, 8.11, 9.65], [-2.31, 9.79, 11.92], [-9.23, 4.9, 11.92], [-9.23, 6.53, 14.22], [-2.31, 8.16, 14.22], [-6.92, 3.26, 16.53], [-9.23, 4.9, 16.53], [-4.62, 6.53, 18.84], [-2.31, 8.16, 18.84], [-2.31, 9.79, 21.15], [-9.23, 4.9, 21.15], [-4.62, 6.53, 23.45], [-2.31, 8.16, 23.45], [-2.24, 9.64, 25.89], [-9.18, 4.76, 25.67], [-4.6, 7.04, 27.58], [-2.3, 8.36, 28.38], [2.3, 3.73, 7.91], [-0.0, 5.04, 7.11], [-9.23, 12.99, 9.53], [-11.54, 8.11, 9.65], [2.31, 3.26, 11.92], [0.0, 4.9, 11.92], [0.0, 6.53, 14.22], [-11.54, 8.16, 14.22], [2.31, 3.26, 16.53], [0.0, 4.9, 16.53], [0.0, 0.0, 18.84], [-11.54, 8.16, 18.84], [-11.54, 9.79, 21.15], [0.0, 4.9, 21.15], [0.0, 0.0, 23.45], [-11.54, 8.16, 23.45], [2.26, 3.27, 25.76], [-0.01, 4.93, 25.78], [-0.05, 0.44, 27.41], [-11.48, 8.17, 28.02], [-2.31, 3.73, 7.91], [-4.62, 5.04, 7.11], [-0.0, 6.46, 9.53], [-2.31, 1.58, 9.65], [-2.31, 3.26, 11.92], [-4.62, 4.9, 11.92], [-4.62, 6.53, 14.22], [-2.31, 1.63, 14.22], [-2.31, 3.26, 16.53], [-4.62, 4.9, 16.53], [0.0, 6.53, 18.84], [-2.31, 1.63, 18.84], [-2.31, 3.26, 21.15], [-4.62, 4.9, 21.15], [0.0, 6.53, 23.45], [-2.31, 1.63, 23.45], [-2.33, 3.34, 25.68], [-4.66, 4.93, 25.77], [-0.06, 6.7, 27.96], [-2.36, 1.8, 27.98], [-6.55, 11.34, 43.35], [1.47, 6.4, 41.98], [-9.38, 10.88, 41.69], [-7.02, 9.24, 41.41], [-0.48, 7.77, 40.61], [-4.19, 9.69, 40.63], [0.03, 4.96, 39.82], [-13.64, 6.54, 39.81], [-6.18, 11.1, 39.3], [2.05, 5.98, 37.92], [-1.74, 8.59, 37.39], [-1.15, 5.79, 37.24], [-5.0, 8.3, 36.73], [-12.83, 6.43, 35.51], [-5.36, 10.93, 34.91], [-2.95, 9.28, 34.77], [1.26, 4.59, 34.2], [-2.46, 6.48, 34.01], [-9.79, 11.64, 33.47], [-7.38, 9.95, 33.07], [-4.41, 7.86, 32.63], [-12.53, 6.2, 31.33], [-0.03, 5.6, 30.77], [2.84, 5.87, 30.91], [-8.86, 8.07, 43.35], [-0.84, 3.14, 41.98], [-11.69, 7.62, 41.69], [-9.32, 5.98, 41.41], [-2.79, 4.51, 40.61], [-6.5, 6.43, 40.63], [-2.27, 1.7, 39.82], [-11.34, 9.8, 39.81], [-8.49, 7.84, 39.3], [-0.26, 2.72, 37.92], [-4.05, 5.33, 37.39], [-3.45, 2.53, 37.24], [-7.31, 5.04, 36.73], [-10.61, 9.69, 35.49], [-7.7, 7.7, 34.9], [-5.26, 6.04, 34.78], [-1.11, 1.38, 34.08], [-4.78, 3.23, 34.02], [-12.16, 8.34, 33.37], [-9.69, 6.67, 33.04], [-6.73, 4.61, 32.65], [-10.2, 9.52, 31.36], [-2.39, 2.29, 31.52], [0.31, 2.72, 30.86]], "largest_force_eV_per_A": 0.054}, "notes_on_the_results": {"warnings": ["HfTe₅ has few states at its Fermi level, which its faces, strain or doping can therefore move, and it's calculated without spin–orbit coupling. On this k-mesh its slab shows a gap of 0.38 eV, within which that level is unsure, and the standard errors allow half of it."]}, "run_times": ["structure search with the learned potential PET-MAD and D3 (128 atoms): 196 s on 16 vCPUs (AMD EPYC).", "r²SCAN+rVV10 potentials and edges of a bulk crystal in our DFT code (2 atoms): 4 s on 16 vCPUs (AMD EPYC).", "HSE06 band edges of a bulk crystal in our DFT code (2 atoms): 9 s on 16 vCPUs (AMD EPYC).", "r²SCAN+rVV10 relaxation of a slab in our DFT code, 5 runs (48 to 128 atoms): 111 to 716 s each on 16 vCPUs (Intel Xeon).", "r²SCAN+rVV10 single point of a slab in our DFT code, 3 runs (80 to 128 atoms): 211 to 934 s each on 60 vCPUs (AMD EPYC, Intel Xeon).", "r²SCAN+rVV10 single point of a slab in our DFT code, 2 runs (48 atoms): 185 to 286 s each on 16 vCPUs (Intel Xeon)."]}